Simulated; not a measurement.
{"reaction": "Rh(acac) + HF → RhH(acac)F", "what": "Oxidative addition in the gas: the metal inserts into the F–H bond of HF.", "abbreviations": {"acac": "acetylacetonate, C5H7O2"}, "about": "One reaction of two uncharged molecules in the gas. The first is a precursor for atomic layer or chemical vapour deposition, a fragment of one or the product of its earlier exchanges, and the other a co-reactant, etchant, by-product or radical that it may meet. Such reactions run where doses overlap, and are only analogues of those on a surface. The reaction was listed by rule, so the same pair may react faster in another way, and its molecules may never have been made. Each is taken as a monomer, though some, such as BH3 and many of Al's, dimerise. Formulas show which atoms are joined, and no multiple bonds.", "method": {"program": "PySCF 2.15.1, in Gaussian basis sets with density fitting. Elements beyond Kr have scalar-relativistic core potentials, and lighter ones no relativity.", "search": "The learned potential OrbMol-v2 searched each molecule's shapes, conformers and spins. It sought the path from random guesses with the bonds half made, and by drawing the free molecules together, and followed each saddle down on both sides. Isomers of one complex are taken to interconvert freely.", "structures": "The lowest few forms of each molecule and the lowest path's saddles were relaxed in ωB97X-D3(BJ), in def2-TZVP with def2-SVP on C and H. So were that path's intermediates, and the reactants' complex and the deepest one where the potential binds them by over 34 kJ/mol, in one whole spin. That functional also gave the harmonic vibrations (by finite differences), the dipoles, the Mayer bond orders and the Hirshfeld charges, whose free atoms are spherical, spin-restricted Hartree–Fock ones.", "energies": "Single points on those structures in def2-TZVPD, with no counterpoise correction. ωB97M-V is the main method, and each molecule has the spin that is lowest in it. Open shells are unrestricted, and so is a singlet saddle, pair's complex or molecule with a partly filled d shell, where ωB97X-D3(BJ) finds that lower. Those states were tested for stability only in that functional, from which the others start. The d⁰ molecules of Cr, Ru and Os were tested too, unless a doubt says otherwise, but are taken as open shells only where all four functionals prefer that by 8 kJ/mol or more, since exact exchange favours it. Other singlet molecules are restricted and untested. r²SCAN has no exact exchange, and usually puts barriers too low. Spin–orbit coupling is left out, but for the levels of free O, OH and halogen atoms, which are from separate first-order PBE0 runs in our DFT code.", "CCSD(T)": "On restricted Hartree–Fock orbitals with a frozen core, in def2-TZVPP, plus MP2's change on going to def2-QZVPP. It isn't extrapolated to a complete basis. Transition metals' outer s and p shells, and the d shells of Ga to Br and In to I, are correlated in these valence bases with no counterpoise correction, which overbinds their saddles and complexes (by up to 26 kJ/mol, or 39%, in a few tests in MP2).", "thermal_terms": "Ideal gases at 1 bar, of rigid rotors with unscaled harmonic vibrations, each in one conformer. The entropy of modes under about 100 cm⁻¹ is damped by Grimme's formula. All the methods share these terms.", "rates": "Transition-state theory from the free reactants over each saddle, with Eckart's tunnelling. That is in series with their meeting, as hard spheres 5 Å across, and with the products' parting, by detailed balance with such a meeting (or for a single product, with its falling apart at kT/h). They're forward rates, in the limit of high pressure, with any complex in a steady state. An error of 10 kJ/mol changes one eightfold at 300 °C. The shared entropies' error can be tenfold too, and isn't in the spread."}, "known_errors": ["Against measurements on small molecules, ωB97M-V missed three of our five marks. Its reaction enthalpies are off by 7 kJ/mol on average (8%) in 27 cases with no transition metal, which passed, and by 20 (24%) in 14 with one, which missed. Its 16 rates of abstraction are off threefold on average, which passed. Its 12 other rates are off twentyfold, and their changes between like cases by 106%, which missed. The worst are its only two of transition metals: Ti(NMe2)4 with NH3 is ten million times too slow, for no known reason, and Fe(CO)4 with H2, which changes spin, 20,000 times too fast. Its 20 activation energies are off by 7 kJ/mol (42%), which missed. In that order CCSD(T), which lacks that Ti case, is off by 6%, 16%, elevenfold, eightfold and 21%. Four more cases have no calculated rate. Nearly all the rates are of silanes and germanes, and none is of Mo, W, Ru, Rh or Ir, nor of an exchange between centres, a silylation, an addition to an oxo or a transfer of O.", "In 47 random cases with a rate, most of them small, a separate search from other random starts gave one over ten times higher in 1 (2%), by 300,000 times, and over ten times lower in 2.", "DFT refines only the potential's lowest saddle for a stage, unless that fails. "], "molecules": {"Rh(acac)": {"spin": "triplet", "other_spins_over_it_kJ_mol": {"singlet, as one determinant that mixes spins (⟨S²⟩ is 0.48 in ωB97M-V), so the pure spin's gap can be twice this": {"ωB97M-V": 2.5, "PW6B95-D3(BJ)": -4.1, "PBE0-D3(BJ)": 1.7, "r²SCAN-D4": -6.0}}, "charges_e": ["Rh +0.36"], "dipole_D": 0.15, "symmetry_number": 2}, "HF": {"spin": "singlet", "reacting_bonds": ["F–H 0.93 Å, order 0.97"], "charges_e": ["F -0.22"], "dipole_D": 1.9, "symmetry_number": 1}, "RhH(acac)F": {"spin": "singlet", "reacting_bonds": ["Rh–F 1.91 Å, order 0.69", "Rh–H 1.49 Å, order 0.98"], "charges_e": ["Rh +0.52"], "dipole_D": 6.35, "symmetry_number": 1}}, "the_parted_bond_in_the_product": "F–H 2.54 Å, order 0.00", "reaction_enthalpy_at_298_K_kJ_mol": {"ωB97M-V": -76.9, "PW6B95-D3(BJ)": -83.9, "PBE0-D3(BJ)": -83.2, "r²SCAN-D4": -137.9, "CCSD(T)": -94.8, "range": "61.0 kJ/mol, 64% of their mean size", "signs": "agree"}, "of_which_zero_point_kJ_mol": 6.1, "reaction_entropy_at_298_K_J_mol_K": -149.6, "ωB97M-V_reaction_free_energy_at_1_bar_kJ_mol": {"100 °C": -20.9, "200 °C": -5.7, "300 °C": 9.4, "400 °C": 24.4}, "paths": [{"whole_spin": "singlet", "tries": 176, "path": "The lowest found. A lower one may exist.", "stages": [{"saddle_between": "the reactants' complex and the product, by descents on the potential, whose saddle is like this one", "imaginary_mode_cm-1": "1069i", "enthalpy_over_the_free_reactants_at_298_K_kJ_mol": {"ωB97M-V": 3.3, "PW6B95-D3(BJ)": -7.5, "PBE0-D3(BJ)": -8.3, "r²SCAN-D4": -59.2, "CCSD(T)": -20.0, "range": "62.5 kJ/mol, 318% of their mean size", "signs": "differ"}, "of_which_zero_point_kJ_mol": 0.0, "entropy_at_298_K_J_mol_K": -151.3, "parting": ["F–H 1.32 Å, order 0.34"], "forming": ["Rh–F 2.05 Å, order 0.42", "Rh–H 1.56 Å, order 0.65"], "charge_on_the_first_reactants_atoms_e": 0.22, "structure_Å": "Rh 0.00 0.00 0.00; C 2.77 1.22 -2.92; H 3.62 1.41 -2.26; H 3.12 0.76 -3.86; H 2.30 2.19 -3.15; C 1.76 0.35 -2.21; O 1.35 0.85 -1.11; C 1.38 -0.88 -2.76; H 1.84 -1.16 -3.71; C 0.48 -1.79 -2.20; C 0.18 -3.10 -2.89; H -0.89 -3.15 -3.12; H 0.76 -3.21 -3.82; H 0.42 -3.93 -2.21; O -0.16 -1.62 -1.10; F -0.23 1.71 1.12; H -0.83 1.33 0.01"}]}, {"whole_spin": "triplet", "tries": 176, "path": "The lowest found. A lower one may exist.", "stages": [{"saddle_between": "the reactants' complex and the product, by descents in DFT", "imaginary_mode_cm-1": "1055i", "enthalpy_over_the_free_reactants_at_298_K_kJ_mol": {"ωB97M-V": 62.0, "PW6B95-D3(BJ)": 53.8, "PBE0-D3(BJ)": 47.5, "r²SCAN-D4": 3.9, "range": "58.1 kJ/mol, 139% of their mean size", "signs": "agree"}, "of_which_zero_point_kJ_mol": -5.3, "entropy_at_298_K_J_mol_K": -130.1, "parting": ["F–H 1.36 Å, order 0.31"], "forming": ["Rh–F 2.06 Å, order 0.44", "Rh–H 1.56 Å, order 0.67"], "charge_on_the_first_reactants_atoms_e": 0.21, "spin_on_them": 1.97, "structure_Å": "Rh 0.00 0.00 0.00; C 4.26 -0.52 -0.68; H 4.50 -1.29 0.07; H 4.52 0.45 -0.24; H 4.86 -0.69 -1.58; C 2.78 -0.56 -0.95; O 2.04 -0.37 0.07; C 2.32 -0.82 -2.26; H 3.08 -0.96 -3.03; C 0.98 -0.98 -2.65; C 0.66 -1.36 -4.07; H 0.10 -2.31 -4.07; H 0.00 -0.60 -4.51; H 1.56 -1.47 -4.69; O -0.04 -0.86 -1.89; F -1.11 1.55 0.79; H -0.17 1.54 -0.19"}], "lowest_complexes_found": [{"what": "the reactants' complex", "enthalpy_over_the_free_reactants_at_298_K_kJ_mol": {"ωB97M-V": -48.1, "PW6B95-D3(BJ)": -45.0, "PBE0-D3(BJ)": -45.1, "r²SCAN-D4": -51.2, "range": "6.2 kJ/mol, 13% of their mean size", "signs": "agree"}, "entropy_at_298_K_J_mol_K": -123.6, "parting": ["F–H 0.96 Å, order 0.88"], "forming": ["Rh–F 2.58 Å, order 0.15", "Rh–H 2.46 Å, order 0.00"], "charge_on_the_first_reactants_atoms_e": 0.05, "spin_on_them": 1.99}]}], "rates": {"whole_spin": "singlet", "°C": [100, 200, 300, 400], "log10_rate_constant_cm3_per_molecule_and_s": {"ωB97M-V": [-14.5, -14.3, -14.2, -14.1], "PW6B95-D3(BJ)": [-13.3, -13.3, -13.3, -13.3], "PBE0-D3(BJ)": [-13.2, -13.2, -13.2, -13.2], "r²SCAN-D4": [-9.3, -9.2, -9.3, -9.5], "CCSD(T)": [-11.5, -11.9, -12.2, -12.3], "range": [5.2, 5.1, 4.9, 4.6]}, "ωB97M-V_log10_chance_per_collision": [-5.2, -5.1, -5.0, -4.9], "ωB97M-V_limited_at_300_°C_by": "a saddle", "ωB97M-V_tunnelling_factor_at_the_highest_saddle": [1.8, 1.5, 1.3, 1.2]}, "doubts": ["A single product has to lose its energy in collisions, so at a reactor's low pressure the rate can be far lower, or the product may fall apart in another way.", "Some of these results are doubtful; see the notes after them."], "notes_on_the_results": {"doubts": ["Rh(acac) is lower as a singlet in PW6B95-D3(BJ) (4 kJ/mol) and r²SCAN-D4 (6 kJ/mol), but every method's values are for the triplet.", "The rate is the singlet path's, which the reactants in their lowest spins can reach only by a change of spin. That crossing wasn't calculated, and can make it far slower.", "The triplet path, which the reactants enter with no crossing, gives a log10 rate constant of -18.5 at 300 °C in ωB97M-V, which is what would remain if they never crossed on the way in."]}, "run_times": ["search over shapes, conformers and spins, with the learned potential OrbMol-v2, 3 runs (2 to 17 atoms): 12 to 61 s each on 4 vCPUs (AMD EPYC, Intel Xeon).", "ωB97X-D3(BJ) relaxations and vibrations, and single points in four functionals, in PySCF, 2 runs (15 to 17 atoms): 2,079 to 2,084 s each on 8 vCPUs (AMD EPYC).", "ωB97X-D3(BJ) relaxations and vibrations, and single points in four functionals, in PySCF (2 atoms): 10 s on 4 vCPUs (AMD EPYC).", "search for a reaction's path, with the learned potential OrbMol-v2, 4 runs (17 atoms): 203 to 529 s each on 16 vCPUs (AMD EPYC, Intel Xeon).", "ωB97X-D3(BJ) saddle search and vibrations, and single points in four functionals, in PySCF, 2 runs (17 atoms): 1,133 to 6,405 s each on 8 vCPUs (AMD EPYC).", "CCSD(T) in a triple-zeta basis, and MP2 in that and a quadruple-zeta one, in PySCF, 3 runs (15 to 17 atoms): 6,013 to 16,687 s each on 32 vCPUs (AMD EPYC).", "ωB97X-D3(BJ) relaxation of a complex, its vibrations, and single points in four functionals, in PySCF (17 atoms): 3,317 s on 8 vCPUs (AMD EPYC).", "CCSD(T) in a triple-zeta basis, and MP2 in that and a quadruple-zeta one, in PySCF (2 atoms): 4 s on 4 vCPUs (AMD EPYC)."]}